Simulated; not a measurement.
{"series": "Wet etching by H₂F₃⁻, with 3 further water molecules: Si(GeH₃)–GeH₃, with H or OH on the centre", "what_changes": "the number of OH groups on the centre", "about": "These values are gathered from the members' own records, and the series may have further members that aren't given here. A pair of members is compared in the methods that have both. The methods disagree on it if two put it in opposite orders, each by more than any stated margin, and it's otherwise too close to tell if one is within that margin. Signs are counted likewise. A percentage is null where the mean size is within the margin. Agreement between methods doesn't show that they're right.", "quantities": [{"quantity": "the free-energy barrier at 25 °C, in kJ/mol, as the largest rise from the separate reactants, their complex or an intermediate", "methods_and_checks": ["Each cluster is a free molecule, whose name gives the bond that breaks after a dash, or as atoms 1 and 2 of its SMILES, and one step's rate isn't a film's etch rate. The functionals' values are def2-TZVPD single points by PySCF 2.15.1, in SMD water unless another continuum is named, on B3LYP-D4's structures, which a learned potential proposed, and with B3LYP-D4's vibrations. Any CCSD(T) is Psi4 1.11's DLPNO, with MP2's correction to the basis limit and ωB97M-V's solvation. The separate reactants are the cluster alone, and the etchant with its waters, each at 1 mol/L but for water, which is pure. Every method's barrier is along the path whose top is the lowest found by ωB97M-V, though it may start from a minimum beside that path, and every method's highest free energy is on that same path, which needn't be the lowest by the other methods. These calculations missed their check against measurements. ωB97M-V's barriers are 13 kJ/mol (17%) off on average for molecules in water, and order 49 of 53 clearly different pairs rightly, but its differences are about as far off as the measured ones are large. Against films' etch rates it's 27 kJ/mol (30%) off for Si, Ge and their compounds, and 44 (54%) too low for metals' oxides. It orders only 24 of 35 clear pairs of films rightly, and wrongly makes nitride faster than silica in dilute HF, and Ge slower than Si in H₂O₂."], "members": [{"member": "SiH₂(GeH₃)–GeH₃", "note": "Associative.", "ωB97M-V": 89.0, "PBE0-D3(BJ)": 97.9, "r²SCAN-D4": 87.9, "LC-ωPBE-D3(BJ)": 112.2, "ωB97M-V in C-PCM": 93.2}, {"member": "Si(GeH₃)(OH)₂–GeH₃", "note": "Associative.", "ωB97M-V": 43.7, "PBE0-D3(BJ)": 52.9, "r²SCAN-D4": 44.3, "LC-ωPBE-D3(BJ)": 58.7, "ωB97M-V in C-PCM": 47.8}], "agreement": {"margin": 4.0, "all methods": {"on_each_member's_sign": {"agree": 2, "disagree": 0}, "on_each_pair's_order": {"agree": 1, "disagree": 0}}, "PBE0-D3(BJ) against ωB97M-V": {"on_each_member's_sign": {"agree": 2, "disagree": 0}, "on_each_pair's_order": {"agree": 1, "disagree": 0}, "mean_difference": 9.05, "mean_absolute_difference_as_percent_of_the_mean_size": 13.6, "mean_absolute_difference_in_changes_between_members_as_percent_of_their_mean_size": 0.7}, "r²SCAN-D4 against ωB97M-V": {"on_each_member's_sign": {"agree": 2, "disagree": 0}, "on_each_pair's_order": {"agree": 1, "disagree": 0}, "mean_difference": -0.25, "mean_absolute_difference_as_percent_of_the_mean_size": 1.3, "mean_absolute_difference_in_changes_between_members_as_percent_of_their_mean_size": 3.8}, "LC-ωPBE-D3(BJ) against ωB97M-V": {"on_each_member's_sign": {"agree": 2, "disagree": 0}, "on_each_pair's_order": {"agree": 1, "disagree": 0}, "mean_difference": 19.1, "mean_absolute_difference_as_percent_of_the_mean_size": 28.8, "mean_absolute_difference_in_changes_between_members_as_percent_of_their_mean_size": 18.1}, "ωB97M-V in C-PCM against ωB97M-V": {"on_each_member's_sign": {"agree": 2, "disagree": 0}, "on_each_pair's_order": {"agree": 1, "disagree": 0}, "mean_difference": 4.15, "mean_absolute_difference_as_percent_of_the_mean_size": 6.3, "mean_absolute_difference_in_changes_between_members_as_percent_of_their_mean_size": 0.2}}}, {"quantity": "the path's highest free energy above the separate reactants at 25 °C, in kJ/mol", "methods_and_checks": ["Each cluster is a free molecule, whose name gives the bond that breaks after a dash, or as atoms 1 and 2 of its SMILES, and one step's rate isn't a film's etch rate. The functionals' values are def2-TZVPD single points by PySCF 2.15.1, in SMD water unless another continuum is named, on B3LYP-D4's structures, which a learned potential proposed, and with B3LYP-D4's vibrations. Any CCSD(T) is Psi4 1.11's DLPNO, with MP2's correction to the basis limit and ωB97M-V's solvation. The separate reactants are the cluster alone, and the etchant with its waters, each at 1 mol/L but for water, which is pure. Every method's barrier is along the path whose top is the lowest found by ωB97M-V, though it may start from a minimum beside that path, and every method's highest free energy is on that same path, which needn't be the lowest by the other methods. These calculations missed their check against measurements. ωB97M-V's barriers are 13 kJ/mol (17%) off on average for molecules in water, and order 49 of 53 clearly different pairs rightly, but its differences are about as far off as the measured ones are large. Against films' etch rates it's 27 kJ/mol (30%) off for Si, Ge and their compounds, and 44 (54%) too low for metals' oxides. It orders only 24 of 35 clear pairs of films rightly, and wrongly makes nitride faster than silica in dilute HF, and Ge slower than Si in H₂O₂."], "members": [{"member": "SiH₂(GeH₃)–GeH₃", "ωB97M-V": 89.0, "PBE0-D3(BJ)": 97.9, "r²SCAN-D4": 87.9, "LC-ωPBE-D3(BJ)": 112.2, "ωB97M-V in C-PCM": 93.2}, {"member": "Si(GeH₃)(OH)₂–GeH₃", "ωB97M-V": 43.7, "PBE0-D3(BJ)": 52.9, "r²SCAN-D4": 44.3, "LC-ωPBE-D3(BJ)": 58.7, "ωB97M-V in C-PCM": 47.8}], "agreement": {"margin": 4.0, "all methods": {"on_each_member's_sign": {"agree": 2, "disagree": 0}, "on_each_pair's_order": {"agree": 1, "disagree": 0}}, "PBE0-D3(BJ) against ωB97M-V": {"on_each_member's_sign": {"agree": 2, "disagree": 0}, "on_each_pair's_order": {"agree": 1, "disagree": 0}, "mean_difference": 9.05, "mean_absolute_difference_as_percent_of_the_mean_size": 13.6, "mean_absolute_difference_in_changes_between_members_as_percent_of_their_mean_size": 0.7}, "r²SCAN-D4 against ωB97M-V": {"on_each_member's_sign": {"agree": 2, "disagree": 0}, "on_each_pair's_order": {"agree": 1, "disagree": 0}, "mean_difference": -0.25, "mean_absolute_difference_as_percent_of_the_mean_size": 1.3, "mean_absolute_difference_in_changes_between_members_as_percent_of_their_mean_size": 3.8}, "LC-ωPBE-D3(BJ) against ωB97M-V": {"on_each_member's_sign": {"agree": 2, "disagree": 0}, "on_each_pair's_order": {"agree": 1, "disagree": 0}, "mean_difference": 19.1, "mean_absolute_difference_as_percent_of_the_mean_size": 28.8, "mean_absolute_difference_in_changes_between_members_as_percent_of_their_mean_size": 18.1}, "ωB97M-V in C-PCM against ωB97M-V": {"on_each_member's_sign": {"agree": 2, "disagree": 0}, "on_each_pair's_order": {"agree": 1, "disagree": 0}, "mean_difference": 4.15, "mean_absolute_difference_as_percent_of_the_mean_size": 6.3, "mean_absolute_difference_in_changes_between_members_as_percent_of_their_mean_size": 0.2}}}]}